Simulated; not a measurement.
{"material": "Pm-3m ScAl₃(100) on Pnnm CaCl₂(010)", "family": "metals on semiconductors and insulators", "design": {"substrate": "CaCl2", "film": "ScAl3", "fit": 1}, "method": "One abrupt interface between two stoichiometric slabs in vacuum, at 0 K, with the film strained to the substrate. Indices are on the axes of each space group's standard setting. Each crystal was relaxed beforehand in r²SCAN+rVV10 in VASP. The learned potential PET-MAD ranked its faces and endings, and with D3 chose the arrangement, and but for magnetic metals and some other magnets set the film's thinning and inner displacements and each slab's far face, which DFT holds as they are. r²SCAN+rVV10 in our DFT code (PAW, 480 eV, dipole correction) relaxed up to 6 Å on each side of the interface, and the same atoms of each slab alone, for up to three pairs of endings. The values are those of the pair with the highest work of separation less the cost of its two cuts, which is the potential's less what the bare slabs gain in DFT. Band edges are those of the unstrained bulk crystals in HSE06, plus any spin–orbit shift from r²SCAN in VASP, lined up by the atoms' potentials in each slab's middle, and followed to the interface along any field there.", "check_against_measurements": {"summary": "The barriers were compared with published measurements on 249 pairs, whatever face was measured and with a pair's two barriers related by its measured gap, and were 0.45 eV off for electrons and 0.53 for holes (root mean square), with the largest misses on wide gaps. Their differences between two substrates under one metal beat predicting none, though for electrons only narrowly without the gaps of over 5 eV, but those between two metals on one substrate didn't: they were 0.44 eV off against 0.38, though 70% of those measured at 0.2 eV or more had the right sign. The works were compared with those of 62 pairs, mostly from liquid drops on ceramics or glass and then raised by 28% (the median by which the solid metals' calculated surface energies exceed their liquids' measured surface tensions), and were 0.76 J/m² too high on average, most of all on nitrides, SiC and diamond, and their differences were worse than predicting none (1.04 against 0.54 J/m²). The dipole is unchecked. Where two metals' barriers were calculated to differ by 0.65 eV or more, the measured difference was typically a third of that, so a ranking of metals is the calculation's, and may not hold in real contacts. The 25 electron barriers that were calculated at 0.6 eV or less, with 1.5 eV or more for holes, were 0.5 eV too low on average. About a fifth of the library was added after this comparison: most of its magnets, ordered alloys and semimetals, every crystal of over 24 atoms, and those with Pr, Nd or a noble gas. Eleven electron barriers with those metals, seven of them Cr's, were then 0.77 eV off, or 0.43 without Cr on BN, which was 2.2 eV too low. Three more were stopped unfinished.", "properties": {"electron barrier": {"bar": "missed, with an error in a change of substrate of 0.63 eV, against a bar of 0.40 and 1.31 for predicting no change", "least_change_taken_as_resolved": "0.65 eV"}, "hole barrier": {"bar": "missed, with an error in a change of substrate of 0.80 eV, against a bar of 0.40 and 1.71 for predicting no change", "least_change_taken_as_resolved": "0.8 eV"}}, "failed": {"a barrier's change between two metals on one substrate": "an error of 0.44 eV, against a bar of 0.40 and 0.38 for predicting no change", "work of separation": "an error in a change of 1.04 J/m², against a bar of 0.45 and 0.54 for predicting no change"}}, "known_limit": "Against measurements of liquid metals on crystals with a gap, this method's works of separation did worse than predicting no change. They are those of ideal, clean faces, and can be many times the measured ones, above all on diamond, SiC and nitrides.", "warnings": ["Nothing tests how far the two crystals would react in time, or whether this interface could be grown. Other faces, endings or oxygen contents can give very different values."], "caution": "Some of these results are doubtful; see the notes after them.", "substrate": {"formula": "CaCl2", "space_group": "Pnnm", "lattice_lengths_A": [6.204, 6.471, 4.142], "face": "(010)", "cells_in_the_ending": 1, "outer_planes_before_relaxing": "Cl, Ca at 1.1 Å, Cl at 2.2 Å", "on_the_relaxed_bare_face": "each element's outermost atom lies at a depth of 0.0 Å for Cl and 1.3 Å for Ca", "hse06_gap_eV": 7.04, "r2scan_rvv10_gap_without_spin_orbit_coupling_eV": 6.0, "spin_orbit_coupling_included": false, "bare_ionisation_energy_eV": 8.98, "bare_electron_affinity_eV": 1.93}, "film": {"formula": "ScAl3", "space_group": "Pm-3m", "lattice_lengths_A": [4.079, 4.079, 4.079], "face": "(100)", "cells_in_the_ending": 1, "outer_planes_before_relaxing": "ScAl, Al₂ at 2.0 Å", "on_the_relaxed_bare_face": "each element's outermost atom lies at a depth of 0.0 Å for Sc and 0.1 Å for Al", "note": "The lattice lengths are the unstrained crystal's, and the bare levels the strained film's.", "bare_work_function_eV": 3.8}, "fit": "3 cells of ScAl₃(100) on 2 of CaCl₂(010), with [010] along [001], in 51.4 Å² and 72 atoms; the film is strained by +1.5% and +1.4% in the plane and −0.7% along its normal", "values": {"electron_barrier_eV": 1.42, "hole_barrier_eV": 5.62, "work_of_separation_J_per_m2": 0.7, "shortest_distance_across_A": 2.55, "interface_dipole_eV": 0.45}, "standard_errors": {}, "definitions": {"electron_barrier_eV": "The substrate's conduction edge less the Fermi level.", "hole_barrier_eV": "The Fermi level less the substrate's valence edge.", "work_of_separation_J_per_m2": "The energy to part the interface into two relaxed slabs, with the film still strained.", "shortest_distance_across_A": "The shortest distance between an atom of the substrate and one of the film.", "interface_dipole_eV": "How far joining raises the film's levels against the substrate's, from where a common vacuum level puts them."}, "search": ["the learned potential PET-MAD, with D3's dispersion, relaxed 32 placings of 2 pairs of endings, and has a work of separation of 0.77 J/m² for this one", "CaCl₂ ends, before relaxing and in one cell of its face, in Cl, Ca at 1.1 Å, Cl at 2.2 Å", "ScAl₃ ends, before relaxing and in one cell of its face, in ScAl, Al₂ at 2.0 Å"], "other_endings": ["in the same DFT with ScAl₃ ending in Al₂, ScAl at 2.0 Å, which ranks 0.40 J/m² behind: electron barrier 2.53 eV, hole barrier 4.52 eV, dipole −0.01 eV and work of separation 0.33 J/m², with a bare work function of 4.45 eV for ScAl₃ and Al–Cl nearest across (its joined cell's furthest atom, of Cl, moved 0.73 Å)"], "bonding": "shortest distance across 2.55 Å (Sc–Cl, the film's atom first); contacts within 1.17 times their covalent radii and 0.7 Å of both atoms' shortest: Sc–Cl 5.8 per nm² at 2.55–2.72 Å, Al–Ca 3.9 per nm² at 3.09–3.43 Å", "structure": {"cell_A": [[4.142, 0.0, 0.0], [0.0, 12.407, 0.0], [0.0, 0.0, 44.8]], "symbols": "Cl Ca Cl Cl Ca Cl Cl Ca Cl Cl Ca Cl Cl Ca Cl Cl Ca Cl Cl Ca Cl Cl Ca Cl Cl Ca Cl Cl Ca Cl Cl Ca Cl Cl Ca Cl Al Al Sc Al Al Al Sc Al Al Al Sc Al Al Al Sc Al Al Al Sc Al Al Al Sc Al Al Al Sc Al Al Al Sc Al Al Al Sc Al", "substrate_atoms": 36, "positions_from_the_learned_potential_A": [[0.0, 4.19, 6.9], [2.07, 3.15, 8.19], [0.0, 1.54, 9.15], [2.07, 4.71, 10.39], [0.0, 0.0, 11.38], [2.07, 1.42, 12.46], [0.0, 4.52, 13.53], [2.07, 3.1, 14.61], [0.0, 1.68, 15.69], [2.07, 4.78, 16.77], [0.0, 0.0, 17.85], [2.07, 1.42, 18.93], [0.0, 4.52, 20.0], [2.07, 3.12, 21.06], [0.0, 1.67, 22.22], [2.08, 5.25, 22.82], [0.01, 1.01, 24.9], [2.08, 2.85, 25.06], [0.0, 10.4, 6.9], [2.07, 9.35, 8.19], [0.0, 7.75, 9.15], [2.07, 10.91, 10.39], [0.0, 6.2, 11.38], [2.07, 7.63, 12.46], [0.0, 10.73, 13.53], [2.07, 9.31, 14.61], [0.0, 7.88, 15.69], [2.07, 10.98, 16.77], [0.0, 6.2, 17.85], [2.07, 7.63, 18.93], [0.0, 10.73, 20.0], [2.07, 9.26, 21.0], [0.0, 8.24, 22.38], [2.08, 11.59, 24.95], [0.0, 6.19, 24.37], [2.08, 7.8, 25.14], [2.08, 9.43, 37.9], [0.01, 11.5, 37.9], [2.08, 11.5, 35.82], [0.01, 9.43, 35.88], [2.08, 9.43, 33.81], [0.01, 11.5, 33.81], [2.08, 11.5, 31.81], [0.01, 9.43, 31.77], [2.08, 9.45, 29.74], [0.01, 11.49, 29.76], [2.08, 11.5, 27.62], [0.01, 9.46, 27.89], [2.08, 5.29, 37.9], [0.01, 7.37, 37.9], [2.08, 7.36, 35.82], [0.01, 5.3, 35.88], [2.08, 5.3, 33.81], [0.01, 7.37, 33.81], [2.08, 7.36, 31.78], [0.01, 5.3, 31.76], [2.08, 5.29, 29.69], [0.01, 7.35, 29.72], [2.08, 7.4, 27.64], [0.01, 5.31, 27.79], [2.08, 1.16, 37.9], [0.01, 3.23, 37.9], [2.08, 3.23, 35.82], [0.01, 1.16, 35.88], [2.08, 1.16, 33.81], [0.01, 3.23, 33.81], [2.08, 3.24, 31.78], [0.01, 1.17, 31.77], [2.08, 1.15, 29.75], [0.01, 3.26, 29.71], [2.08, 3.18, 27.61], [0.01, 1.13, 27.98]], "relaxed_positions_A": [[0.0, 4.19, 6.9], [2.07, 3.15, 8.19], [0.0, 1.54, 9.15], [2.07, 4.71, 10.39], [0.0, 0.0, 11.38], [2.07, 1.42, 12.46], [0.0, 4.52, 13.53], [2.07, 3.1, 14.61], [0.0, 1.68, 15.69], [2.07, 4.78, 16.77], [0.0, 0.0, 17.85], [2.07, 1.42, 18.93], [0.0, 4.52, 20.0], [2.07, 3.13, 21.11], [0.0, 1.64, 22.17], [2.07, 5.25, 22.81], [0.01, 0.99, 24.86], [2.08, 2.83, 25.02], [0.0, 10.4, 6.9], [2.07, 9.35, 8.19], [0.0, 7.75, 9.15], [2.07, 10.91, 10.39], [0.0, 6.2, 11.38], [2.07, 7.63, 12.46], [0.0, 10.73, 13.53], [2.07, 9.31, 14.61], [0.0, 7.88, 15.69], [2.07, 10.98, 16.77], [0.0, 6.2, 17.85], [2.07, 7.63, 18.93], [0.0, 10.73, 20.0], [2.07, 9.26, 21.05], [0.0, 8.19, 22.35], [2.08, 11.6, 24.89], [0.0, 6.14, 24.44], [2.07, 7.77, 25.11], [2.08, 9.44, 37.9], [0.01, 11.51, 37.9], [2.08, 11.51, 35.83], [0.01, 9.44, 35.89], [2.08, 9.44, 33.82], [0.01, 11.51, 33.82], [2.08, 11.51, 31.79], [0.01, 9.44, 31.79], [2.08, 9.45, 29.73], [0.01, 11.49, 29.75], [2.08, 11.5, 27.6], [0.01, 9.47, 27.87], [2.08, 5.3, 37.9], [0.01, 7.38, 37.9], [2.08, 7.37, 35.83], [0.01, 5.31, 35.89], [2.08, 5.3, 33.82], [0.01, 7.38, 33.82], [2.08, 7.37, 31.77], [0.01, 5.31, 31.78], [2.08, 5.31, 29.68], [0.01, 7.37, 29.71], [2.08, 7.42, 27.63], [0.01, 5.32, 27.78], [2.08, 1.17, 37.9], [0.01, 3.24, 37.9], [2.08, 3.24, 35.83], [0.01, 1.17, 35.89], [2.08, 1.17, 33.82], [0.01, 3.24, 33.82], [2.08, 3.24, 31.76], [0.01, 1.17, 31.79], [2.08, 1.16, 29.74], [0.01, 3.26, 29.7], [2.08, 3.19, 27.61], [0.01, 1.14, 27.95]], "largest_force_eV_per_A": 0.069}, "notes_on_the_results": {"warnings": ["The joined cell has rearranged, moving an atom of Cl in CaCl₂ by 1.8 Å, and another search could end elsewhere."]}, "run_times": ["structure search with the learned potential PET-MAD and D3 (72 atoms): 161 s on 16 vCPUs (AMD EPYC).", "r²SCAN+rVV10 potentials and edges of a bulk crystal in our DFT code (6 atoms): 4 s on 16 vCPUs (AMD EPYC).", "HSE06 band edges of a bulk crystal in our DFT code (6 atoms): 8 s on 16 vCPUs (AMD EPYC).", "r²SCAN+rVV10 relaxation of a slab in our DFT code, 5 runs (36 to 72 atoms): 27 to 75 s each on 16 vCPUs (AMD EPYC).", "r²SCAN+rVV10 single point of a slab in our DFT code, 5 runs (36 to 72 atoms): 20 to 208 s each on 16 vCPUs (AMD EPYC, Intel Xeon)."]}